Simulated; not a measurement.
{"material": "R-3m CsICl₂(01-12) on R-3m AgScO₂(0001)", "family": "junctions of semiconductors and insulators", "design": {"substrate": "AgScO2", "film": "CsICl2", "fit": 1}, "method": "One abrupt interface between two stoichiometric slabs in vacuum, at 0 K, with the film strained to the substrate. Indices are on the axes of each space group's standard setting. Each crystal was relaxed beforehand in r²SCAN+rVV10 in VASP. The learned potential PET-MAD ranked its faces and endings, and with D3 chose the arrangement, and but for magnetic metals and some other magnets set the film's thinning and inner displacements and each slab's far face, which DFT holds as they are. r²SCAN+rVV10 in our DFT code (PAW, 480 eV, dipole correction) relaxed up to 6 Å on each side of the interface, and the same atoms of each slab alone, for up to three pairs of endings. The values are those of the pair with the highest work of separation less the cost of its two cuts, which is the potential's less what the bare slabs gain in DFT. Band edges are those of the unstrained bulk crystals in HSE06, plus any spin–orbit shift from r²SCAN in VASP, lined up by the atoms' potentials in each slab's middle, and followed to the interface along any field there.", "check_against_measurements": {"summary": "The valence offsets were compared with published measurements on 103 pairs, whatever face was measured, and the conduction offsets on 40, many of them derived from measured gaps. They were 0.91 and 0.93 eV off (root mean square). Half of the valence offsets were within 0.38 eV, but 19 missed by over 1 eV, and the worst by 3.9 eV. Sorted afterwards, those with a face that is said to be made neutral by a partly filled plane, or with a warning of a field, did no better than predicting no change, and those with a gap of over 6 eV were about 1.2 eV off. The work and the dipole are unchecked. About a fifth of the library was added after this comparison: most of its magnets, ordered alloys and semimetals, every crystal of over 24 atoms, and those with Pr, Nd or a noble gas.", "properties": {"valence offset": {"bar": "missed, with a mean error in a change of 0.92 eV, against a bar of 0.35 and 1.76 for predicting no change", "least_change_taken_as_resolved": "0.95 eV"}, "conduction offset": {"bar": "missed, with a mean error in a change of 0.70 eV, against a bar of 0.35 and 1.42 for predicting no change", "least_change_taken_as_resolved": "0.95 eV"}}}, "known_limit": "Our DFT code often warns that a k-mesh, which is shifted off Γ, lacks the crystal's symmetry. For 107 bulk crystals with that warning, the HSE06 gaps were within 0.1 eV of VASP's. Its effect on the slabs is untested.", "warnings": ["Nothing tests how far the two crystals would react in time, or whether this interface could be grown. Other faces, endings or oxygen contents can give very different values."], "caution": "Some of these results are doubtful; see the notes after them.", "substrate": {"formula": "AgScO2", "space_group": "R-3m", "lattice_lengths_A": [3.199, 3.199, 18.572], "face": "(0001)", "cells_in_the_ending": 2, "outer_planes_before_relaxing": "Ag, O₂ at 2.1 Å", "on_the_relaxed_bare_face": "each element's outermost atom lies at a depth of 0.0 Å for Ag, 1.4 Å for O and 2.4 Å for Sc", "hse06_gap_eV": 3.52, "r2scan_rvv10_gap_without_spin_orbit_coupling_eV": 2.52, "spin_orbit_coupling_included": true, "bare_ionisation_energy_eV": 4.56, "bare_electron_affinity_eV": 1.04}, "film": {"formula": "CsICl2", "space_group": "R-3m", "lattice_lengths_A": [6.236, 6.236, 12.248], "face": "(01-12)", "cells_in_the_ending": 1, "outer_planes_before_relaxing": "Cl, CsI at 1.7 Å", "on_the_relaxed_bare_face": "each element's outermost atom lies at a depth of 0.0 Å for Cl, 1.6 Å for I and 1.8 Å for Cs", "note": "The lattice lengths are the unstrained crystal's, and the bare levels the strained film's.", "hse06_gap_eV": 3.21, "r2scan_rvv10_gap_without_spin_orbit_coupling_eV": 2.47, "spin_orbit_coupling_included": true, "bare_ionisation_energy_eV": 6.79, "bare_electron_affinity_eV": 3.58}, "fit": "1 cell of CsICl₂(01-12) on 4 of AgScO₂(0001), with [01-1-1] along [1-100], in 35.5 Å² and 68 atoms; the film is strained by +2.6% and +1.8% in the plane and −2.1% along its normal", "values": {"valence_offset_eV": -0.69, "conduction_offset_eV": -1.01, "work_of_separation_J_per_m2": 0.61, "shortest_distance_across_A": 2.41, "interface_dipole_eV": 1.53, "alignment": "staggered (type II), with the lower conduction edge in CsICl₂ and the higher valence edge in AgScO₂"}, "standard_errors": {}, "definitions": {"valence_offset_eV": "The film's valence edge less the substrate's.", "conduction_offset_eV": "The film's conduction edge less the substrate's.", "work_of_separation_J_per_m2": "The energy to part the interface into two relaxed slabs, with the film still strained.", "shortest_distance_across_A": "The shortest distance between an atom of the substrate and one of the film.", "interface_dipole_eV": "How far joining raises the film's levels against the substrate's, from where a common vacuum level puts them."}, "search": ["the learned potential PET-MAD, with D3's dispersion, relaxed 32 placings, and has a work of separation of 0.73 J/m² for this one", "AgScO₂(0001) is made neutral by a partly filled outer plane, and ends, before relaxing and in 2 cells of its face, in Ag, O₂ at 2.1 Å", "CsICl₂ ends, before relaxing and in one cell of its face, in Cl, CsI at 1.7 Å"], "other_endings": [], "bonding": "shortest distance across 2.41 Å (Cl–Ag, the film's atom first); contacts within 1.17 times their covalent radii and 0.7 Å of both atoms' shortest: Cl–Ag 5.6 per nm² at 2.41–2.67 Å, I–Ag 5.6 per nm² at 2.75–2.94 Å", "structure": {"cell_A": [[-4.799, -2.771, 0.0], [3.199, -5.541, 0.0], [0.0, 0.0, 51.2]], "symbols": "Ag O O Sc Sc O O Ag Ag O O Sc Sc O O Ag Ag O O Sc Sc O O Ag Ag O O Sc Sc O O Ag Ag O O Sc Sc O O Ag Ag O O Sc Sc O O Ag Cl Cs I Cl Cl Cs I Cl Cl Cs I Cl Cl Cs I Cl Cl Cs I Cl", "substrate_atoms": 48, "positions_from_the_learned_potential_A": [[-3.1, -3.63, 6.64], [-1.61, -2.77, 8.11], [-1.59, -8.3, 8.03], [-0.02, -1.85, 9.04], [0.02, -7.37, 9.17], [-3.23, -3.71, 10.13], [1.62, -6.45, 10.12], [-1.6, -0.92, 12.18], [-3.2, -3.69, 12.18], [-1.6, -0.92, 14.25], [-3.2, -3.69, 14.25], [0.0, -0.0, 15.28], [-1.6, -2.77, 15.28], [-3.2, -1.85, 16.31], [0.0, -1.85, 16.31], [0.0, -1.85, 18.38], [-3.2, -1.85, 18.38], [-0.02, -1.83, 20.43], [-3.17, -1.84, 20.41], [-3.21, -3.68, 21.44], [1.58, -6.47, 21.56], [-1.61, -2.82, 22.5], [-1.59, -8.3, 22.47], [-1.7, -4.63, 23.94], [-1.5, -6.4, 6.64], [-0.01, -5.54, 8.11], [-3.19, -5.53, 8.03], [1.58, -4.62, 9.04], [-1.58, -4.6, 9.17], [-1.63, -6.48, 10.13], [0.02, -3.68, 10.12], [0.0, -3.69, 12.18], [-1.6, -6.47, 12.18], [-0.0, -3.69, 14.25], [-1.6, -6.47, 14.25], [1.6, -2.77, 15.28], [0.0, -5.54, 15.28], [-1.6, -4.62, 16.31], [1.6, -4.62, 16.31], [1.6, -4.62, 18.38], [-1.6, -4.62, 18.38], [1.6, -4.63, 20.42], [-1.59, -4.58, 20.39], [-1.58, -6.45, 21.36], [0.02, -3.67, 21.49], [-0.04, -5.53, 22.43], [-3.14, -5.51, 22.44], [-2.06, -7.41, 24.32], [1.28, -3.81, 44.56], [-4.41, -3.39, 42.76], [-0.39, -4.76, 42.93], [-2.09, -5.74, 41.21], [-1.99, -1.98, 40.51], [0.33, -4.35, 38.84], [-3.67, -2.96, 38.84], [-0.57, -1.18, 37.19], [-2.03, -5.7, 36.52], [-2.92, -2.53, 34.88], [1.08, -3.91, 34.88], [-0.62, -4.9, 33.23], [-0.48, -1.11, 32.56], [1.83, -3.48, 30.92], [-2.17, -2.09, 30.92], [-3.87, -3.08, 29.23], [-0.38, -4.75, 28.6], [-1.57, -1.62, 27.13], [-2.26, -5.82, 26.53], [0.23, -3.88, 25.22]], "relaxed_positions_A": [[-3.1, -3.63, 6.64], [-1.61, -2.77, 8.11], [-1.59, -8.3, 8.03], [-0.02, -1.85, 9.04], [0.02, -7.37, 9.17], [-3.23, -3.71, 10.13], [1.62, -6.45, 10.12], [-1.6, -0.92, 12.18], [-3.2, -3.69, 12.18], [-1.6, -0.92, 14.25], [-3.2, -3.69, 14.25], [0.0, 0.0, 15.28], [-1.6, -2.77, 15.28], [-3.2, -1.85, 16.31], [0.0, -1.85, 16.31], [0.0, -1.85, 18.38], [-3.2, -1.85, 18.38], [-0.01, -1.85, 20.46], [-3.15, -1.86, 20.43], [-3.21, -3.69, 21.45], [1.59, -6.48, 21.58], [-1.61, -2.84, 22.53], [-1.59, -8.29, 22.5], [-1.73, -4.58, 23.97], [-1.5, -6.4, 6.64], [-0.01, -5.54, 8.11], [-3.19, -5.53, 8.03], [1.58, -4.62, 9.04], [-1.58, -4.6, 9.17], [-1.63, -6.48, 10.13], [0.02, -3.68, 10.12], [0.0, -3.69, 12.18], [-1.6, -6.47, 12.18], [0.0, -3.69, 14.25], [-1.6, -6.47, 14.25], [1.6, -2.77, 15.28], [0.0, -5.54, 15.28], [-1.6, -4.62, 16.31], [1.6, -4.62, 16.31], [1.6, -4.62, 18.38], [-1.6, -4.62, 18.38], [1.6, -4.64, 20.44], [-1.58, -4.59, 20.41], [-1.56, -6.46, 21.35], [0.03, -3.7, 21.5], [-0.03, -5.55, 22.46], [-3.11, -5.52, 22.49], [-2.19, -7.35, 24.29], [1.26, -3.8, 44.54], [-4.43, -3.39, 42.73], [-0.42, -4.76, 42.91], [-2.12, -5.73, 41.19], [-2.02, -1.98, 40.48], [0.3, -4.34, 38.82], [-3.7, -2.96, 38.82], [-0.59, -1.17, 37.17], [-2.05, -5.7, 36.5], [-2.95, -2.53, 34.85], [1.05, -3.91, 34.85], [-0.64, -4.89, 33.2], [-0.5, -1.11, 32.53], [1.8, -3.48, 30.89], [-2.2, -2.09, 30.89], [-3.89, -3.07, 29.21], [-0.47, -4.76, 28.64], [-1.57, -1.6, 27.12], [-2.25, -5.83, 26.58], [0.21, -3.85, 25.21]], "largest_force_eV_per_A": 0.019}, "notes_on_the_results": {"warnings": ["Alone, the slab of AgScO₂ has states deep in its gap, as a face that isn't fully reconstructed does. Its bare levels, the dipole and the work may therefore be far from a real surface's, and so may the line-up where the crystals hardly bond.", "The joined cell has rearranged, moving an atom of Ag in AgScO₂ by 2.9 Å, and another search could end elsewhere.", "Alone, the slab of AgScO₂ has rearranged, moving an atom of Ag by 1.8 Å. Its bare levels are that slab's, and the work is measured against it."]}, "run_times": ["structure search with the learned potential PET-MAD and D3 (68 atoms): 233 s on 16 vCPUs (AMD EPYC).", "r²SCAN+rVV10 potentials and edges of a bulk crystal in our DFT code, 2 runs (4 atoms): 5 to 6 s each on 16 vCPUs (AMD EPYC, Intel Xeon).", "HSE06 band edges of a bulk crystal in our DFT code, 2 runs (4 atoms): 6 to 9 s each on 16 vCPUs (AMD EPYC).", "r²SCAN+rVV10 relaxation of a slab in our DFT code, 3 runs (20 to 68 atoms): 25 to 182 s each on 16 vCPUs (AMD EPYC).", "r²SCAN+rVV10 single point of a slab in our DFT code, 3 runs (20 to 68 atoms): 11 to 58 s each on 16 vCPUs (AMD EPYC, Intel Xeon)."]}